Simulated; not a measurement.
{"formula": "MgPt3(SO4)6", "space_group": "R3", "property": "effective masses", "method": {"name": "r²SCAN without spin–orbit coupling or phonons, as the bare bands' conductivity masses, averaged over each edge's carriers at 300 K", "program": "The DFT code and BoltzTraP2 26.3.1", "known_error": "We have no test on magnets or on bands as narrow as its electrons' and holes', whose masses depend strongly on the functional, and whose real carriers often hop as small polarons."}, "notes": ["A carrier's mass is the harmonic mean over directions.", "The distance to the next band is the least at one k-point, among the states within 0.1 eV of the edge.", "A density-of-states mass is that of one band with both spins which would hold as many carriers.", "Spin–orbit coupling on its heavy atoms can change the masses markedly.", "The moments are held in their order, which a real crystal may have lost at 300 K. Another order, even of nearly the same energy, can halve or double a heavy mass.", "Values are capped at 50 mₑ. A heavier mass is only rough, and the interpolation's noise can make it far too light.", "Coordinates of k are in the reciprocal axes of the conventional cell.", "The remaining notes are on the crystal's structure and ground state.", "With spin–orbit coupling a gap in r²SCAN is usually too narrow, so it needn't be nearer the real one than the gap without.", "The magnetic orders were compared without spin–orbit coupling, which is strong on Pt, and can change which is lowest.", "r²SCAN can choose the wrong magnetic order, or give one to a crystal that really has none."], "caution": "Some of these results are doubtful; see the notes after them.", "values": {"electron_mass_mₑ": "over 50", "electron_masses_by_direction_mₑ": {"in the ab plane": "over 50", "along c": "over 50"}, "electron_density_of_states_mass_mₑ": 23, "effective_density_of_conduction_states_at_300_K_per_cm3": 2.8e+21, "conduction_bottom_at": "near k = (0.4, 0.27, 0.13)", "distance_to_the_next_conduction_band_of_its_spin_eV": 0.0, "distance_to_the_conduction_bottom_of_the_other_spin_eV": 0.01, "hole_mass_mₑ": 45, "hole_masses_by_direction_mₑ": {"in the ab plane": 39, "along c": "over 50"}, "hole_density_of_states_mass_mₑ": 14, "effective_density_of_valence_states_at_300_K_per_cm3": 1.4e+21, "valence_top_at": "zone-boundary point k = (0.5, 0, 0.5)", "distance_to_the_next_valence_band_of_its_spin_eV": 0.0, "distance_to_the_valence_top_of_the_other_spin_eV": 0.69}, "structure": {"cell": {"a": 8.155, "c": 22.857}, "sites": [["Mg", "3a", 0, 0, 0.0006], ["Pt", "3a", 0, 0, 0.2002], ["Pt", "3a", 0, 0, 0.5154], ["Pt", "3a", 0, 0, 0.7141], ["S", "9b", 0.0312, 0.3636, 0.2716], ["S", "9b", 0.0318, 0.653, 0.7766], ["O", "9b", 0.0285, 0.8113, 0.056], ["O", "9b", 0.059, 0.2196, 0.9413], ["O", "9b", 0.1006, 0.2416, 0.5611], ["O", "9b", 0.1013, 0.5342, 0.9184], ["O", "9b", 0.1204, 0.433, 0.328], ["O", "9b", 0.1596, 0.7335, 0.4396], ["O", "9b", 0.1837, 0.7585, 0.8229], ["O", "9b", 0.2143, 0.7799, 0.1296]], "relaxed_in": "r²SCAN", "starting_structure": "a guess, made by putting other elements into another crystal's structure, and relaxing or resizing it with learned potentials"}, "ground_state": {"method": "r²SCAN", "program": "dft", "energy_above_hull_meV_per_atom": 16, "magnetic_order": "ferromagnetic", "kind_of_order_is_decided_in_this_method": false}, "notes_on_the_results": {"notes": ["Electrons, whose edge lies at a point near k = (0.4, 0.27, 0.13): 61 mₑ in the ab plane and 76 along c, with a harmonic mean of 66. Their density-of-states mass, that of one band with both spins which would hold as many carriers as all their valleys do, is 23.4 mₑ. At the edge's own wavevector, the next band of its spin lies 0.05 eV higher. Among the states within 0.1 eV of the edge, that vertical distance falls to zero. The other spin's edge lies about 0.01 eV higher.", "Holes, whose edge lies at the zone-boundary point k = (0.5, 0, 0.5): 38.6 mₑ in the ab plane and 70 along c, with a harmonic mean of 45.3. Their density-of-states mass, that of one band with both spins which would hold as many carriers as all their valleys do, is 14.3 mₑ. At the edge's own wavevector, the next band of its spin lies 0.05 eV lower. Among the states within 0.1 eV of the edge, that vertical distance falls to zero. The other spin's edge lies about 0.69 eV lower.", "The gap of these bands, 1.09 eV, is well under HSE06's, 2.15, so their edges may be other states than the real ones, or have other shapes.", "The interpolation failed our checks on a uniform k-mesh of 125 points, so these masses are from one of 343, with any finer points near the band edges.", "The remaining notes are on the crystal's structure and ground state.", "The magnetic order is undecided, since the lowest states are too close to rank with confidence. The spins lie 8.2 Å or more apart and hardly couple, so they would be paramagnetic at all but the lowest temperatures.", "Without a U, the gap in r²SCAN of a compound with moments on an open d shell can be several times too narrow."]}, "run_times": {"this_property": ["r²SCAN single point with band energies, 10 runs (34 atoms, 108 k-points, spin-polarised): from 34 s (bands at 1 k-point) to 5.8 min (bands at 320 k-points) on 16 vCPUs (AMD EPYC), summing to 28 min.", "BoltzTraP2, band interpolation and Boltzmann transport, 2 runs (34 atoms, 10 bands): 6 s (207 irreducible k-points) and 8 s (26 irreducible k-points) on 4 vCPUs (Intel Xeon).", "Together these used 7.6 vCPU-hours."]}}